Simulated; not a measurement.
{"series": "Core-level shifts of Ni in silicon", "what_changes": "its site, its partner and the charge", "about": "These values are gathered from the members' own records, and the series may have further members that aren't given here. A pair of members is compared in the methods that have both. The methods disagree on it if two put it in opposite orders, each by more than any stated margin, and it's otherwise too close to tell if one is within that margin. Signs are counted likewise. A percentage is null where the mean size is within the margin. Agreement between methods doesn't show that they're right.", "quantities": [{"quantity": "its Ni 2p shift, against the line of Ni_i(0) in the same crystal, in eV", "methods_and_checks": ["Each is a ΔSCF shift in VASP, with a whole core hole, on r²SCAN's structure in a cell of 216 sites, and is positive for a higher binding energy. A small v is a vacancy. This method missed its lab check: r²SCAN's shifts of hosts' atoms were a mean 56% off those measured for the same bonds at surfaces, at interfaces and in films, mostly too large at charged defects and too small at neutral ones, and its shifts of guests were 89% off. That of Si–H in silicon had the wrong sign, and no metal's line was checked. With one k-point, atoms that should be alike beside a deep defect in silicon can differ in their places and shifts, and the most shifted of them is the one given. "], "members": [{"member": "Al_Si–Ni_i(-1)", "note": "The Ni has 5 Si at 2.28 to 2.37 Å and 1 Al at 2.39 Å.", "r²SCAN": -0.5, "HSE06": -0.53, "PBEsol": -0.47}, {"member": "B_Si–Ni_i(-1)", "note": "The Ni has 1 B at 2.02 Å and 6 Si at 2.37 to 2.48 Å.", "r²SCAN": -0.53, "HSE06": -0.63, "PBEsol": -0.47}, {"member": "C_Si–Ni_i(0)", "note": "The Ni has 7 Si at 2.26 to 2.92 Å.", "r²SCAN": 0.14, "HSE06": 0.12, "PBEsol": 0.13}, {"member": "Ga_Si–Ni_i(-1)", "note": "The Ni has 6 Si at 2.30 to 2.38 Å.", "r²SCAN": -0.4, "HSE06": -0.43, "PBEsol": -0.38}, {"member": "In_Si–Ni_i(-1)", "note": "The Ni has 6 Si at 2.32 to 2.37 Å and 1 In at 3.07 Å.", "r²SCAN": -0.38, "HSE06": -0.42, "PBEsol": -0.37}, {"member": "S_Si–Ni_i(+2)", "note": "The Ni has 1 S at 2.16 Å and 5 Si at 2.26 to 2.57 Å. With the hole the lowest empty level lies only 0.12 eV in PBEsol above the highest filled one, at this k-point. So some charge may have fallen towards that hole, or another final state may lie close by, and this shift is less sure.", "r²SCAN": 1.04, "HSE06": 1.11, "PBEsol": 0.92}, {"member": "S_Si–Ni_i(0)", "note": "The Ni has 1 S at 2.17 Å and 5 Si at 2.29 to 2.60 Å.", "r²SCAN": 0.3, "HSE06": 0.24, "PBEsol": 0.27}, {"member": "Se_Si–Ni_i(+2)", "note": "The Ni has 5 Si at 2.31 to 2.42 Å and 1 Se at 2.33 Å. With the hole the lowest empty level lies only 0.14 eV in PBEsol above the highest filled one, at this k-point. So some charge may have fallen towards that hole, or another final state may lie close by, and this shift is less sure.", "r²SCAN": 0.82, "HSE06": 0.85, "PBEsol": 0.74}, {"member": "Se_Si–Ni_i(0)", "note": "The Ni has 6 Si at 2.26 to 2.43 Å.", "r²SCAN": 0.0, "HSE06": -0.06, "PBEsol": 0.0}], "agreement": {"margin": 0.1, "all methods": {"on_each_member's_sign": {"agree": 8, "disagree": 0, "too_close_to_tell": 1}, "on_each_pair's_order": {"agree": 30, "disagree": 0, "too_close_to_tell": 6}}, "HSE06 against r²SCAN": {"on_each_member's_sign": {"agree": 8, "disagree": 0, "too_close_to_tell": 1}, "on_each_pair's_order": {"agree": 33, "disagree": 0, "too_close_to_tell": 3}, "mean_difference": -0.0267, "mean_absolute_difference_as_percent_of_the_mean_size": 10.7, "mean_absolute_difference_in_changes_between_members_as_percent_of_their_mean_size": 8.6}, "PBEsol against r²SCAN": {"on_each_member's_sign": {"agree": 8, "disagree": 0, "too_close_to_tell": 1}, "on_each_pair's_order": {"agree": 30, "disagree": 0, "too_close_to_tell": 6}, "mean_difference": -0.0133, "mean_absolute_difference_as_percent_of_the_mean_size": 8.8, "mean_absolute_difference_in_changes_between_members_as_percent_of_their_mean_size": 9.6}}}]}